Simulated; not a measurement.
{"material": "Pm-3m HfIr₃(111) on P6₃/mmc MoS₂(0001)", "family": "metals on semiconductors and insulators", "design": {"substrate": "MoS2", "film": "HfIr3", "fit": 1}, "method": "One abrupt interface between two stoichiometric slabs in vacuum, at 0 K, with the film strained to the substrate. Each crystal was relaxed beforehand in r²SCAN+rVV10 in VASP. The learned potential PET-MAD ranked its faces and endings, and with D3 chose the arrangement, and but for a ferromagnet set the film's thinning and inner displacements and each slab's far face, which DFT holds as they are. r²SCAN+rVV10 in our DFT code (PAW, 480 eV, dipole correction) relaxed up to 6 Å on each side of the interface, and the same atoms of each slab alone, for up to three pairs of endings. The values are those of the pair with the highest work of separation less what its two cuts cost in the potential. Band edges are those of the unstrained bulk crystals in HSE06, plus any spin–orbit shift from r²SCAN in VASP, lined up by the atoms' potentials in each slab's middle, and followed to the interface along any field there.", "check_against_measurements": {"summary": "The barriers were compared with published measurements on 249 pairs, whatever face was measured and with a pair's two barriers related by its measured gap, and were 0.45 eV off for electrons and 0.53 for holes (root mean square), with the largest misses on wide gaps. Their differences between two substrates under one metal beat predicting none, though for electrons only narrowly without the gaps of over 5 eV, but those between two metals on one substrate didn't: they were 0.44 eV off against 0.38, though 70% of those measured at 0.2 eV or more had the right sign. The works were compared with those of 62 pairs, mostly from liquid drops on ceramics or glass and then raised by 28% (the median by which the solid metals' calculated surface energies exceed their liquids' measured surface tensions), and were 0.76 J/m² too high on average, most of all on nitrides, SiC and diamond, and their differences were worse than predicting none (1.04 against 0.54 J/m²). The dipole is unchecked. Where two metals' barriers were calculated to differ by 0.65 eV or more, the measured difference was typically a third of that, so a ranking of metals is the calculation's, and may not hold in real contacts. The 25 electron barriers that were calculated at 0.6 eV or less, with 1.5 eV or more for holes, were 0.5 eV too low on average. About a fifth of the library was added after this comparison: most of its magnets, ordered alloys and semimetals, every crystal of over 24 atoms, and those with Pr, Nd or a noble gas. Eleven electron barriers with those metals, seven of them Cr's, were then 0.77 eV off, or 0.43 without Cr on BN, which was 2.2 eV too low. Three more were stopped unfinished.", "properties": {"electron barrier": {"bar": "missed, with an error in a change of substrate of 0.63 eV, against a bar of 0.40 and 1.31 for predicting no change", "least_change_taken_as_resolved": "0.65 eV"}, "hole barrier": {"bar": "missed, with an error in a change of substrate of 0.80 eV, against a bar of 0.40 and 1.71 for predicting no change", "least_change_taken_as_resolved": "0.8 eV"}}, "failed": {"a barrier's change between two metals on one substrate": "an error of 0.44 eV, against a bar of 0.40 and 0.38 for predicting no change", "work of separation": "an error in a change of 1.04 J/m², against a bar of 0.45 and 0.54 for predicting no change"}}, "known_limit": "Against measurements of liquid metals on crystals with a gap, this method's works of separation did worse than predicting no change. They are those of ideal, clean faces, and can be many times the measured ones, above all on diamond, SiC and nitrides.", "warnings": ["Nothing tests whether the two crystals would react, or whether this interface could be grown. Other faces, endings or oxygen contents can give very different values."], "substrate": {"formula": "MoS2", "space_group": "P6_3/mmc", "lattice_lengths_A": [3.175, 3.175, 12.402], "face": "(0001)", "cells_in_the_ending": 1, "outer_planes_before_relaxing": "S, Mo at 1.6 Å", "hse06_gap_eV": 1.45, "spin_orbit_coupling_included": true, "bare_ionisation_energy_eV": 5.73, "bare_electron_affinity_eV": 4.29}, "film": {"formula": "HfIr3", "space_group": "Pm-3m", "lattice_lengths_A": [3.926, 3.926, 3.926], "face": "(111)", "cells_in_the_ending": 1, "outer_planes_before_relaxing": "HfIr₃, HfIr₃ at 2.3 Å", "bare_work_function_eV": 4.95}, "fit": "1 cell of HfIr₃(111) on 3 of MoS₂(0001), with [1-10] along [1-100], in 26.2 Å² and 60 atoms; the film is strained by −1.0% and −1.0% in the plane and +0.5% along its normal", "values": {"electron_barrier_eV": 0.49, "hole_barrier_eV": 0.96, "work_of_separation_J_per_m2": 1.88, "shortest_distance_across_A": 2.32, "interface_dipole_eV": 0.18}, "standard_errors": {}, "definitions": {"electron_barrier_eV": "The substrate's conduction edge less the Fermi level.", "hole_barrier_eV": "The Fermi level less the substrate's valence edge.", "work_of_separation_J_per_m2": "The energy to part the interface into two relaxed slabs, with the film still strained.", "shortest_distance_across_A": "The shortest distance between an atom of the substrate and one of the film.", "interface_dipole_eV": "How far joining raises the film's levels against the substrate's, from where a common vacuum level puts them."}, "search": ["the learned potential PET-MAD, with D3's dispersion, relaxed 32 placings, and has a work of separation of 2.22 J/m² for this one", "MoS₂ ends, before relaxing and in one cell of its face, in S, Mo at 1.6 Å", "HfIr₃ ends, before relaxing and in one cell of its face, in HfIr₃, HfIr₃ at 2.3 Å"], "other_endings": [], "bonding": "shortest distance across 2.32 Å (Ir–S, the film's atom first); contacts within 1.17 times their covalent radii and 0.7 Å of both atoms' shortest: Ir–S 11.5 per nm² at 2.32–2.33 Å, Hf–S 11.5 per nm² at 2.89–2.91 Å", "structure": {"cell_A": [[0.0, 5.499, 0.0], [-4.762, -2.749, 0.0], [0.0, 0.0, 50.4]], "symbols": "S Mo S S Mo S S Mo S S Mo S S Mo S S Mo S S Mo S S Mo S S Mo S S Mo S S Mo S S Mo S Hf Ir Ir Ir Hf Ir Ir Ir Hf Ir Ir Ir Hf Ir Ir Ir Hf Ir Ir Ir Hf Ir Ir Ir", "substrate_atoms": 36, "positions_from_the_learned_potential_A": [[-1.59, 0.92, 7.66], [-3.18, 1.83, 9.22], [-1.59, 0.92, 10.77], [-3.17, 1.83, 13.82], [-1.59, 0.92, 15.38], [-3.17, 1.83, 16.93], [-1.59, 0.92, 20.02], [-3.17, 1.83, 21.58], [-1.59, 0.92, 23.13], [-3.17, 1.86, 26.11], [-1.58, 0.91, 27.63], [-3.15, 1.72, 29.24], [-3.18, -1.83, 7.66], [-0.0, 1.83, 9.22], [-3.18, -1.83, 10.77], [-0.0, 1.83, 13.82], [-3.17, -1.83, 15.38], [-0.0, 1.83, 16.93], [-3.17, -1.83, 20.02], [-0.0, 1.83, 21.58], [-3.17, -1.83, 23.13], [-4.72, -0.94, 26.11], [-3.16, 3.65, 27.72], [-0.09, 1.86, 29.24], [-0.0, 3.67, 7.66], [-1.59, -0.92, 9.22], [-0.0, 3.67, 10.77], [-1.59, 4.58, 13.82], [-0.0, 3.67, 15.38], [-1.59, 4.58, 16.93], [-0.0, 3.67, 20.02], [-1.59, 4.58, 21.58], [-0.0, 3.67, 23.13], [-1.61, 4.55, 26.11], [-4.75, 0.91, 27.65], [-1.5, -0.86, 29.24], [-4.76, 0.9, 42.72], [-2.38, 2.28, 42.74], [-2.37, -0.46, 42.74], [-0.0, 0.91, 42.74], [-1.59, 0.91, 40.52], [-3.97, -0.46, 40.51], [-3.97, 2.28, 40.51], [-1.58, 3.66, 40.51], [-3.17, 3.66, 38.23], [-0.79, 5.04, 38.23], [-0.79, 2.29, 38.23], [-3.17, 0.91, 38.23], [-4.76, 0.91, 35.95], [-2.38, 2.29, 35.96], [-2.38, -0.47, 35.96], [-4.75, -1.84, 35.96], [-1.58, 0.91, 33.72], [-3.94, -0.47, 33.65], [-3.97, 2.3, 33.65], [-1.59, 3.64, 33.65], [-3.17, 3.66, 31.38], [-0.8, 4.99, 31.46], [-0.74, 2.29, 31.46], [-3.19, 0.94, 31.46]], "relaxed_positions_A": [[-1.59, 0.92, 7.66], [-3.18, 1.83, 9.22], [-1.59, 0.92, 10.77], [-3.17, 1.83, 13.82], [-1.59, 0.92, 15.38], [-3.17, 1.83, 16.93], [-1.59, 0.92, 20.02], [-3.17, 1.83, 21.58], [-1.59, 0.92, 23.13], [-3.17, 1.87, 26.15], [-1.58, 0.91, 27.65], [-3.15, 1.7, 29.28], [-3.18, -1.83, 7.66], [-0.0, 1.83, 9.22], [-3.18, -1.83, 10.77], [0.0, 1.83, 13.82], [-3.17, -1.83, 15.38], [0.0, 1.83, 16.93], [-3.17, -1.83, 20.02], [0.0, 1.83, 21.58], [-3.17, -1.83, 23.13], [-4.71, -0.94, 26.15], [-3.16, 3.66, 27.78], [-0.1, 1.88, 29.28], [-0.0, 3.67, 7.66], [-1.59, -0.92, 9.22], [-0.0, 3.67, 10.77], [-1.59, 4.58, 13.82], [0.0, 3.67, 15.38], [-1.59, 4.58, 16.93], [0.0, 3.67, 20.02], [-1.59, 4.58, 21.58], [0.0, 3.67, 23.13], [-1.61, 4.55, 26.15], [-4.75, 0.91, 27.67], [-1.48, -0.85, 29.28], [-4.77, 0.9, 42.76], [-2.4, 2.27, 42.77], [-2.39, -0.47, 42.78], [-0.02, 0.9, 42.78], [-1.6, 0.91, 40.56], [-3.98, -0.47, 40.55], [-3.98, 2.28, 40.55], [-1.6, 3.65, 40.55], [-3.19, 3.65, 38.27], [-0.81, 5.03, 38.27], [-0.81, 2.28, 38.27], [-3.19, 0.9, 38.27], [-4.77, 0.91, 35.99], [-2.39, 2.28, 35.99], [-2.39, -0.47, 35.99], [-4.77, -1.84, 35.99], [-1.59, 0.91, 33.74], [-3.95, -0.47, 33.69], [-3.98, 2.32, 33.69], [-1.61, 3.64, 33.69], [-3.18, 3.67, 31.43], [-0.83, 5.0, 31.48], [-0.74, 2.28, 31.48], [-3.2, 0.96, 31.48]], "largest_force_eV_per_A": 0.054}, "run_times": ["structure search with the learned potential PET-MAD and D3 (60 atoms): 102 s on 16 vCPUs (AMD EPYC).", "r²SCAN+rVV10 potentials and edges of a bulk crystal in our DFT code (6 atoms): 5 s on 16 vCPUs (Intel Xeon).", "HSE06 band edges of a bulk crystal in our DFT code (6 atoms): 6 s on 16 vCPUs (AMD EPYC).", "r²SCAN+rVV10 relaxation of a slab in our DFT code, 3 runs (24 to 60 atoms): 15 to 193 s each on 16 vCPUs (AMD EPYC, Intel Xeon).", "r²SCAN+rVV10 single point of a slab in our DFT code, 3 runs (24 to 60 atoms): 44 to 170 s each on 16 vCPUs (AMD EPYC, Intel Xeon)."]}